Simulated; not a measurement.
{"formula": "BaIn2Te4", "space_group": "P4/nbm", "property": "lattice thermal conductivity", "of": {"temperature_K": 300}, "method": {"name": "the phonons' Boltzmann equation with three-phonon, four-phonon and isotope scattering, and wave-like tunnelling between branches, on forces from r²SCAN+rVV10", "program": "The DFT code, phono3py 4.13 and FourPhonon 1.3, with our own scripts for the force constants", "known_error": "In our test of r²SCAN near 300 K on 44 crystals that are bonded in three dimensions, it lay typically 13% above single crystals' measured values and 50% above polycrystals', and one in ten was off by a factor of 2."}, "notes": ["The crystal is taken as perfectly ordered, and any mixing of its elements on one kind of site, as in a solid solution, would usually lower the conductivity, and greatly if their masses differ widely.", "The conductivity is a mean over directions, for the perfect lattice as it is at 0 K, whether or not that survives to this temperature.", "The force constants were fitted to the forces in 72 randomly displaced supercells, with Born charges found by perturbation theory with r²SCAN.", "The strongest bonds set the cubic forces' share, which says little of a loosely held atom.", "The carriers' medians are weighted by the heat that each mode carries, and that of the free path needn't be the product of the other two. These medians follow whichever modes still carry the heat, so more scattering can raise them.", "Branches are counted from the lowest at each wavevector.", "The phonons' mesh has 729 wavevectors, and a listed mode's share of the heat is that of all its equivalent wavevectors together. The modes nearest Γ also stand for the longer waves that the mesh misses, so their shares, and those of the lowest frequencies, depend on the mesh.", "Tunnelling between branches is in the conductivity, and is left out of the shares of the heat and of the medians.", "An element's sites are numbered in the order in which the structure lists them.", "Wavevectors q are in the reciprocal axes of the conventional cell.", "The values leave out spin–orbit coupling.", "The remaining notes are on the crystal's structure and ground state.", "The gap in r²SCAN+rVV10 is typically 20 to 30% too narrow, by our tests.", "With spin–orbit coupling a gap in r²SCAN+rVV10 is usually too narrow, so it needn't be nearer the real one than the gap without."], "structure": {"origin_choice": 2, "cell": {"a": 8.568, "c": 7.141}, "sites": [["Ba", "2a", 0.25, 0.25, 0], ["In", "2c", 0.75, 0.25, 0], ["In", "2d", 0.75, 0.25, 0.5], ["Te", "8m", 0.0703, 0.9297, 0.25]], "relaxed_in": "r²SCAN+rVV10", "starting_structure": "a guess, made by putting other elements into another crystal's structure, and relaxing or resizing it with learned potentials"}, "values": {"conductivity_W_per_m_K": 1.6, "conductivity_by_axis_W_per_m_K": {"a": 1.3, "b": 1.3, "c": 2.2}, "isotopically_pure_conductivity_W_per_m_K": 1.6, "conductivity_in_100_nm_grains_W_per_m_K": 1.1, "conductivity_by_axis_within_one_100_nm_grain_W_per_m_K": {"a": 0.88, "b": 0.88, "c": 1.5}, "frequency_below_which_heat_is_carried_in_100_nm_grains_cm-1": {"50%": 33, "90%": 117}, "percent_of_heat_by_the_lowest_three_branches_in_100_nm_grains": 53, "lattice_thermal_diffusivity_mm2_per_s": 1.5, "isochoric_heat_capacity_MJ_per_m3_K": 1.08, "heat_carriers": {"median_free_path_nm": 36, "median_speed_km_per_s": 1.4, "median_lifetime_ps": 23, "percent_of_heat_capacity_that_carries_half_the_heat": 1.3}, "frequency_below_which_heat_is_carried_cm-1": {"50%": 26, "90%": 80}, "percent_of_heat_by_frequency_cm-1": {"0 to 20": 35, "20 to 40": 37, "40 to 60": 12, "60 to 80": 6, "80 to 100": 3, "100 to 120": 0, "120 to 140": 0, "140 to 160": 3, "over 160": 4}, "percent_of_heat_by_branch": {"1": 19, "2": 24, "3": 23, "4": 6, "5": 3, "6": 1, "7 to 42": 25}, "modes_that_carry_the_most_heat": [{"branch": 3, "at": "q = (1/9, 0, 1/9)", "equivalent_wavevectors": 8, "frequency_cm-1": 19, "speed_km_per_s": 2.9, "lifetime_ps": 50, "percent_of_heat": 3.8}, {"branch": 3, "at": "q = (0, 0, 1/9)", "equivalent_wavevectors": 2, "frequency_cm-1": 17, "speed_km_per_s": 3.2, "lifetime_ps": 100, "percent_of_heat": 3.3}, {"branch": 3, "at": "q = (1/9, 0, 0)", "equivalent_wavevectors": 4, "frequency_cm-1": 11, "speed_km_per_s": 2.6, "lifetime_ps": 100, "percent_of_heat": 3.3}, {"branch": 2, "at": "q = (1/9, 0, 1/9)", "equivalent_wavevectors": 8, "frequency_cm-1": 11, "speed_km_per_s": 1.7, "lifetime_ps": 100, "percent_of_heat": 2.7}, {"branch": 2, "at": "q = (1/9, 1/9, 1/9)", "equivalent_wavevectors": 8, "frequency_cm-1": 14, "speed_km_per_s": 1.6, "lifetime_ps": 96, "percent_of_heat": 2.1}, {"branch": 1, "at": "q = (1/9, 0, 0)", "equivalent_wavevectors": 4, "frequency_cm-1": 7, "speed_km_per_s": 1.5, "lifetime_ps": 190, "percent_of_heat": 2.0}, {"branch": 3, "at": "q = (1/9, 1/9, 1/9)", "equivalent_wavevectors": 8, "frequency_cm-1": 22, "speed_km_per_s": 2.6, "lifetime_ps": 35, "percent_of_heat": 2.0}, {"branch": 2, "at": "q = (2/9, 1/9, 1/9)", "equivalent_wavevectors": 16, "frequency_cm-1": 18, "speed_km_per_s": 1.5, "lifetime_ps": 49, "percent_of_heat": 1.5}], "heat_capacity_weighted_anharmonic_linewidth_percent_of_frequency": 1.7, "cubic_forces_at_classical_thermal_displacements_percent_of_harmonic": 21, "four_phonon_percent_of_heat_carrying_phonons_scattering": 9, "tunnelling_percent_of_conductivity": 5}, "ground_state": {"method": "r²SCAN+rVV10", "program": "dft", "energy_above_hull_meV_per_atom": 0, "magnetic_order": "none"}, "notes_on_the_results": {"notes": ["The conductivity would be 10% higher without four-phonon scattering, and 1% lower in the relaxation-time approximation.", "Our own correction for the longest sound waves, which phono3py's mesh samples poorly, gives 10% of the conductivity.", "The grains' walls are taken to scatter every phonon. The conductivity in grains includes 0.07 W/(m K) of tunnelling, which was calculated again with the walls' scattering added to the modes' widths. The values by axis within one grain include tunnelling.", "Tunnelling isn't calculated again for the mean values without four-phonon scattering and with one isotope of each element, but is held at 0.07 W/(m K).", "By the fitted force constants, the lowest optical mode at Γ is 31 cm⁻¹, with 58% of its kinetic energy on Ba and 42% on Te; and the lowest mode of the waves that double the cell, at A, is 26 cm⁻¹, with 48% of its kinetic energy on Te, 31% on Ba and 21% on In (19% on In2). Under 40 cm⁻¹ the fit can be off by tens of cm⁻¹, and can hide a weak instability. A mode can be low because its atoms are heavy, so these shares needn't show which atom is held most loosely.", "A separate calculation of its harmonic spectrum, by frozen waves, found no imaginary mode at its own wavevectors."]}, "run_times": {"this_property": ["Drawing of randomly displaced supercells: 1 s on 4 vCPUs (AMD EPYC).", "r²SCAN+rVV10 single point, 76 runs: from 8 s (42 atoms, 4 k-points) to 58 s (70 atoms, 4 k-points) on 16 vCPUs, summing to 24 min.", "r²SCAN DFPT permittivity and Born charges with their ground state (14 atoms, 54 k-points, further k-points of its own for the field's response): 55 s on 16 vCPUs (AMD EPYC).", "phono3py and FourPhonon, phonon Boltzmann transport with three-phonon scattering and randomly sampled four-phonon processes, after a fit of force constants to given forces (14 atoms, 729 three-phonon q-points): 4.2 min on 16 vCPUs (AMD EPYC).", "Together these used 7.9 vCPU-hours."]}}